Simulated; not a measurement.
{"material": "Fm-3m ErSb(100) on I-42m Cu₂CdSnTe₄(001)", "family": "metals on semiconductors and insulators", "design": {"substrate": "Cu2CdSnTe4", "film": "ErSb", "fit": 1}, "method": "One abrupt interface between two stoichiometric slabs in vacuum, at 0 K, with the film strained to the substrate. Indices are on the axes of each space group's standard setting. Each crystal was relaxed beforehand in r²SCAN+rVV10 in VASP. The learned potential PET-MAD ranked its faces and endings, and with D3 chose the arrangement, and but for magnetic metals and some other magnets set the film's thinning and inner displacements and each slab's far face, which DFT holds as they are. r²SCAN+rVV10 in our DFT code (PAW, 480 eV, dipole correction) relaxed up to 6 Å on each side of the interface, and the same atoms of each slab alone, for up to three pairs of endings. The values are those of the pair with the highest work of separation less the cost of its two cuts, which is the potential's less what the bare slabs gain in DFT. Band edges are those of the unstrained bulk crystals in HSE06, plus any spin–orbit shift from r²SCAN in VASP, lined up by the atoms' potentials in each slab's middle, and followed to the interface along any field there.", "check_against_measurements": {"summary": "The barriers were compared with published measurements on 249 pairs, whatever face was measured and with a pair's two barriers related by its measured gap, and were 0.45 eV off for electrons and 0.53 for holes (root mean square), with the largest misses on wide gaps. Their differences between two substrates under one metal beat predicting none, though for electrons only narrowly without the gaps of over 5 eV, but those between two metals on one substrate didn't: they were 0.44 eV off against 0.38, though 70% of those measured at 0.2 eV or more had the right sign. The works were compared with those of 62 pairs, mostly from liquid drops on ceramics or glass and then raised by 28% (the median by which the solid metals' calculated surface energies exceed their liquids' measured surface tensions), and were 0.76 J/m² too high on average, most of all on nitrides, SiC and diamond, and their differences were worse than predicting none (1.04 against 0.54 J/m²). The dipole is unchecked. Where two metals' barriers were calculated to differ by 0.65 eV or more, the measured difference was typically a third of that, so a ranking of metals is the calculation's, and may not hold in real contacts. The 25 electron barriers that were calculated at 0.6 eV or less, with 1.5 eV or more for holes, were 0.5 eV too low on average. About a fifth of the library was added after this comparison: most of its magnets, ordered alloys and semimetals, every crystal of over 24 atoms, and those with Pr, Nd or a noble gas. Eleven electron barriers with those metals, seven of them Cr's, were then 0.77 eV off, or 0.43 without Cr on BN, which was 2.2 eV too low. Three more were stopped unfinished.", "properties": {"electron barrier": {"bar": "missed, with an error in a change of substrate of 0.63 eV, against a bar of 0.40 and 1.31 for predicting no change", "least_change_taken_as_resolved": "0.65 eV"}, "hole barrier": {"bar": "missed, with an error in a change of substrate of 0.80 eV, against a bar of 0.40 and 1.71 for predicting no change", "least_change_taken_as_resolved": "0.8 eV"}}, "failed": {"a barrier's change between two metals on one substrate": "an error of 0.44 eV, against a bar of 0.40 and 0.38 for predicting no change", "work of separation": "an error in a change of 1.04 J/m², against a bar of 0.45 and 0.54 for predicting no change"}}, "warnings": ["Spin–orbit coupling may close or invert Cu₂CdSnTe₄'s gap, which these edges don't allow for, so they may be out by a few tenths of an eV.", "The 4f electrons of Er are held in the core, as for a trivalent atom, by pslibrary's PAW files with an added f projector that was set by agreement with VASP.", "Nothing tests how far the two crystals would react in time, or whether this interface could be grown. Other faces, endings or oxygen contents can give very different values."], "caution": "Some of these results are doubtful; see the notes after them.", "substrate": {"formula": "Cu2CdSnTe4", "space_group": "I-42m", "lattice_lengths_A": [6.214, 6.214, 12.35], "face": "(001)", "cells_in_the_ending": 1, "outer_planes_before_relaxing": "Cu, Te₂ at 1.3 Å (the cut goes through a plane of Cu₂, and leaves it partly filled, with Cu)", "on_the_relaxed_bare_face": "each element's outermost atom lies at a depth of 0.0 Å for Te, 0.0 Å for Cu, 1.7 Å for Cd and 1.8 Å for Sn", "hse06_gap_eV": 0.51, "r2scan_rvv10_gap_without_spin_orbit_coupling_eV": 0.17, "spin_orbit_coupling_included": true, "bare_ionisation_energy_eV": 4.87, "bare_electron_affinity_eV": 4.36}, "film": {"formula": "ErSb", "space_group": "Fm-3m", "lattice_lengths_A": [6.12, 6.12, 6.12], "face": "(100)", "cells_in_the_ending": 1, "outer_planes_before_relaxing": "ErSb, ErSb at 3.1 Å", "on_the_relaxed_bare_face": "each element's outermost atom lies at a depth of 0.0 Å for Sb and 0.2 Å for Er", "note": "The lattice lengths are the unstrained crystal's, and the bare levels the strained film's.", "bare_work_function_eV": 4.12}, "fit": "2 cells of ErSb(100) on 1 of Cu₂CdSnTe₄(001), with [010] along [100], in 38.6 Å² and 48 atoms; the film is strained by +1.5% and +1.5% in the plane and −0.1% along its normal", "values": {"electron_barrier_eV": -0.0, "hole_barrier_eV": 0.51, "work_of_separation_J_per_m2": 1.02, "shortest_distance_across_A": 2.71, "interface_dipole_eV": -0.24}, "standard_errors": {"electron_barrier_eV": 0.2, "hole_barrier_eV": 0.2, "interface_dipole_eV": 0.2}, "definitions": {"electron_barrier_eV": "The substrate's conduction edge less the Fermi level.", "hole_barrier_eV": "The Fermi level less the substrate's valence edge.", "work_of_separation_J_per_m2": "The energy to part the interface into two relaxed slabs, with the film still strained.", "shortest_distance_across_A": "The shortest distance between an atom of the substrate and one of the film.", "interface_dipole_eV": "How far joining raises the film's levels against the substrate's, from where a common vacuum level puts them.", "standard_errors": "Rough allowances for tied endings, a field in a slab, charge in r²SCAN's bands or a semimetal's gap on the k-mesh. They aren't statistical, and leave out the method's own error."}, "search": ["the learned potential PET-MAD, with D3's dispersion, relaxed 32 placings, and has a work of separation of 1.05 J/m² for this one", "Cu₂CdSnTe₄ ends, before relaxing and in one cell of its face, in Cu, Te₂ at 1.3 Å (the cut goes through a plane of Cu₂, and leaves it partly filled, with Cu)", "ErSb ends, before relaxing and in one cell of its face, in ErSb, ErSb at 3.1 Å", "the potential has no spin, and was given Y in place of Er"], "other_endings": [], "bonding": "shortest distance across 2.71 Å (Sb–Cu, the film's atom first); contacts within 1.17 times their covalent radii and 0.7 Å of both atoms' shortest: Sb–Cu 5.2 per nm² at 2.71 Å, Er–Cu 5.2 per nm² at 2.91–2.92 Å, Er–Te 5.2 per nm² at 3.11 Å", "structure": {"cell_A": [[6.214, 0.0, 0.0], [0.0, 6.214, 0.0], [0.0, 0.0, 48.0]], "symbols": "Cu Te Te Cd Sn Te Te Cu Cu Te Te Cd Sn Te Te Cu Cu Te Te Cd Sn Te Te Cu Cu Te Te Cd Sn Te Te Cu Er Sb Er Sb Er Sb Er Sb Er Sb Er Sb Er Sb Er Sb", "substrate_atoms": 32, "positions_from_the_learned_potential_A": [[3.11, 0.03, 6.82], [4.88, 1.68, 6.82], [1.37, 4.56, 6.82], [3.1, 3.1, 8.53], [6.21, 6.21, 8.6], [1.55, 1.54, 10.34], [4.66, 4.67, 10.33], [0.0, 3.11, 11.66], [3.11, 0.0, 11.66], [1.57, 4.65, 13.0], [4.65, 1.57, 13.0], [0.0, 0.0, 14.75], [3.11, 3.11, 14.75], [4.65, 4.65, 16.5], [1.57, 1.57, 16.5], [3.11, 0.0, 17.84], [0.0, 3.11, 17.84], [4.67, 1.54, 19.17], [1.54, 4.67, 19.17], [3.11, 3.11, 20.92], [0.0, 0.0, 20.92], [1.54, 1.54, 22.68], [4.67, 4.67, 22.68], [0.0, 3.11, 24.01], [3.11, 0.0, 24.01], [1.59, 4.62, 25.35], [4.63, 1.59, 25.34], [6.21, 6.2, 27.02], [3.1, 3.09, 27.14], [4.62, 4.73, 28.81], [1.56, 1.48, 28.81], [6.2, 3.11, 30.03], [1.53, 4.65, 40.94], [1.53, 1.54, 41.18], [1.54, 1.54, 38.03], [1.54, 4.65, 37.95], [1.5, 4.63, 34.85], [1.57, 1.53, 34.96], [1.62, 1.51, 31.91], [1.47, 4.62, 31.73], [4.64, 1.54, 40.94], [4.64, 4.65, 41.18], [4.64, 4.65, 38.03], [4.64, 1.54, 37.95], [4.68, 1.57, 34.85], [4.62, 4.68, 34.96], [4.56, 4.69, 31.91], [4.72, 1.58, 31.73]], "relaxed_positions_A": [[3.11, 0.03, 6.82], [4.88, 1.68, 6.82], [1.37, 4.56, 6.82], [3.1, 3.1, 8.53], [6.21, 6.21, 8.6], [1.55, 1.54, 10.34], [4.66, 4.67, 10.33], [0.0, 3.11, 11.66], [3.11, 0.0, 11.66], [1.57, 4.65, 13.0], [4.65, 1.57, 13.0], [0.0, 0.0, 14.75], [3.11, 3.11, 14.75], [4.65, 4.65, 16.5], [1.57, 1.57, 16.5], [3.11, 0.0, 17.84], [0.0, 3.11, 17.84], [4.67, 1.54, 19.17], [1.54, 4.67, 19.17], [3.11, 3.11, 20.92], [0.0, 0.0, 20.92], [1.54, 1.54, 22.68], [4.67, 4.67, 22.68], [0.0, 3.11, 24.01], [3.11, 0.0, 24.01], [1.59, 4.62, 25.34], [4.62, 1.59, 25.34], [6.21, 6.21, 27.01], [3.1, 3.1, 27.15], [4.63, 4.73, 28.81], [1.56, 1.49, 28.81], [6.21, 3.11, 30.07], [1.54, 4.66, 40.87], [1.54, 1.55, 41.11], [1.54, 1.55, 37.96], [1.54, 4.66, 37.88], [1.52, 4.64, 34.83], [1.57, 1.53, 34.92], [1.61, 1.53, 31.92], [1.49, 4.64, 31.73], [4.65, 1.55, 40.87], [4.65, 4.66, 41.11], [4.65, 4.66, 37.96], [4.65, 1.55, 37.88], [4.68, 1.57, 34.83], [4.63, 4.68, 34.92], [4.59, 4.68, 31.92], [4.71, 1.57, 31.73]], "largest_force_eV_per_A": 0.013}, "notes_on_the_results": {"known_limit": "Against measurements of liquid metals on crystals with a gap, this method's works of separation did worse than predicting no change. They are those of ideal, clean faces, and can be many times the measured ones, above all on diamond, SiC and nitrides. Where our DFT code holds a lanthanide's 4f shell in the core, it uses pslibrary's PAW files with an added f projector. That projector was set by agreement with VASP, so a repeat in VASP isn't wholly independent. Our DFT code often warns that a k-mesh, which is shifted off Γ, lacks the crystal's symmetry. For 107 bulk crystals with that warning, the HSE06 gaps were within 0.1 eV of VASP's. Its effect on the slabs is untested. ", "warnings": ["Cu₂CdSnTe₄'s bare levels, and so the dipole, are those of its partly filled plane, and may be far from a real surface's. So may the line-up, where the crystals hardly bond.", "The Fermi level has reached r²SCAN's own conduction band, whose carriers hold it back, so the barriers are less sure. The edges are read just behind the relaxed atoms.", "A negative barrier's size isn't reliable, since the edges were corrected after the charge had settled, and the k-mesh misses the band's extremum. It means that there is little or no barrier, and that the other is about the gap.", "ErSb has few states at its Fermi level, which its faces, strain or doping can therefore move, and it's calculated without spin–orbit coupling. On this k-mesh its slab shows a gap of 0.12 eV, within which that level is unsure, and the standard errors allow half of it.", "Alone, the slab of Cu₂CdSnTe₄ has rearranged, moving an atom of Cu by 1.3 Å. Its bare levels are that slab's, and the work is measured against it."]}, "run_times": ["structure search with the learned potential PET-MAD and D3 (48 atoms): 111 s on 16 vCPUs (AMD EPYC).", "r²SCAN+rVV10 potentials and edges of a bulk crystal in our DFT code (8 atoms): 8 s on 16 vCPUs (AMD EPYC).", "HSE06 band edges of a bulk crystal in our DFT code (8 atoms): 22 s on 16 vCPUs (Intel Xeon).", "r²SCAN+rVV10 relaxation of a slab in our DFT code, 3 runs (16 to 48 atoms): 42 to 410 s each on 16 vCPUs (Intel Xeon).", "r²SCAN+rVV10 single point of a slab in our DFT code, 3 runs (16 to 48 atoms): 92 to 631 s each on 16 vCPUs (Intel Xeon)."]}